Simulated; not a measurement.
{"series": "Ordered monolayers: R–OH → RO* + H*; bare Cu₂O(111); 4.84 molecules per nm²", "what_changes": "the tail", "about": "These values are gathered from the members' own records, and the series may have further members that aren't given here. A pair of members is compared in the methods that have both. The methods disagree on it if two put it in opposite orders, each by more than any stated margin, and it's otherwise too close to tell if one is within that margin. Signs are counted likewise. A percentage is null where the mean size is within the margin. Agreement between methods doesn't show that they're right.", "quantities": [{"quantity": "the energy of the equation, per molecule, in eV", "methods_and_checks": ["Plane-wave PAW DFT in VASP 6.6.1, at 0 K with no vibrations. rev-vdW-DF2 relaxed the structures, and r²SCAN+rVV10, optB88-vdW and BEEF-vdW are single points on those. These calculations missed our marks against measured monolayers, as their changes of work function are off by 69 to 87%, mostly too negative, and their energies are unchecked. A second, harder search of 55 random layers found a packing over 0.1 eV lower for 3 of them, by up to 0.3 eV (16%). It moved their changes of work function, which depend strongly on the packing, by about 0.14 eV (12%) on average, and by up to 1.6 eV."], "members": [{"member": "R = butyl", "note": "Not every molecule has a bond to the face, going by distances. Protons moved as it relaxed. In each cell the molecules have given none to the face, where by the equation they give 3. The values are of the relaxed structure. One of the face's Cu has moved by 1.5 Å under the layer, and the values include that change of the face.", "rev-vdW-DF2": -1.28, "r²SCAN+rVV10": -1.38, "optB88-vdW": -1.46, "BEEF-vdW": -0.98}, {"member": "R = phenyl", "note": "Not every molecule has a bond to the face, going by distances. Protons moved as it relaxed. In each cell the molecules have given 2 to the face, where by the equation they give 3. The values are of the relaxed structure. One of the face's Cu has moved by 1.4 Å under the layer, and the values include that change of the face.", "rev-vdW-DF2": -1.17, "r²SCAN+rVV10": -1.34, "optB88-vdW": -1.37, "BEEF-vdW": -0.79}, {"member": "R = octyl", "note": "Not every molecule has a bond to the face, going by distances. Protons moved as it relaxed. In each cell the molecules have given none to the face, where by the equation they give 3. The values are of the relaxed structure. One of the face's Cu has moved by 1.8 Å under the layer, and the values include that change of the face.", "rev-vdW-DF2": -1.63, "r²SCAN+rVV10": -1.72, "optB88-vdW": -1.95, "BEEF-vdW": -1.26}, {"member": "R = dodecyl", "note": "Not every molecule has a bond to the face, going by distances. Protons moved as it relaxed. In each cell the molecules have given none to the face, where by the equation they give 3. The values are of the relaxed structure. One of the face's Cu has moved by 1.1 Å under the layer, and the values include that change of the face.", "rev-vdW-DF2": -1.96, "r²SCAN+rVV10": -2.06, "optB88-vdW": -2.42, "BEEF-vdW": -1.52}, {"member": "R = octadecyl", "note": "Not every molecule has a bond to the face, going by distances. Protons moved as it relaxed. In each cell the molecules have given none to the face, where by the equation they give 3. The values are of the relaxed structure. One of the face's Cu has moved by 1.7 Å under the layer, and the values include that change of the face.", "rev-vdW-DF2": -2.46, "r²SCAN+rVV10": -2.54, "optB88-vdW": -3.12, "BEEF-vdW": -1.92}], "agreement": {"margin": 0.1, "all methods": {"on_each_member's_sign": {"agree": 5, "disagree": 0}, "on_each_pair's_order": {"agree": 9, "disagree": 0, "too_close_to_tell": 1}}, "r²SCAN+rVV10 against rev-vdW-DF2": {"on_each_member's_sign": {"agree": 5, "disagree": 0}, "on_each_pair's_order": {"agree": 9, "disagree": 0, "too_close_to_tell": 1}, "mean_difference": -0.108, "mean_absolute_difference_as_percent_of_the_mean_size": 6.4, "mean_absolute_difference_in_changes_between_members_as_percent_of_their_mean_size": 5.8}, "optB88-vdW against rev-vdW-DF2": {"on_each_member's_sign": {"agree": 5, "disagree": 0}, "on_each_pair's_order": {"agree": 9, "disagree": 0, "too_close_to_tell": 1}, "mean_difference": -0.364, "mean_absolute_difference_as_percent_of_the_mean_size": 21.4, "mean_absolute_difference_in_changes_between_members_as_percent_of_their_mean_size": 37.4}, "BEEF-vdW against rev-vdW-DF2": {"on_each_member's_sign": {"agree": 5, "disagree": 0}, "on_each_pair's_order": {"agree": 10, "disagree": 0}, "mean_difference": 0.406, "mean_absolute_difference_as_percent_of_the_mean_size": 23.9, "mean_absolute_difference_in_changes_between_members_as_percent_of_their_mean_size": 16.9}}}, {"quantity": "the change of work function, in eV", "methods_and_checks": ["Plane-wave PAW DFT in VASP 6.6.1, at 0 K with no vibrations. rev-vdW-DF2 relaxed the structures, and r²SCAN+rVV10, optB88-vdW and BEEF-vdW are single points on those. These calculations missed our marks against measured monolayers, as their changes of work function are off by 69 to 87%, mostly too negative, and their energies are unchecked. A second, harder search of 55 random layers found a packing over 0.1 eV lower for 3 of them, by up to 0.3 eV (16%). It moved their changes of work function, which depend strongly on the packing, by about 0.14 eV (12%) on average, and by up to 1.6 eV."], "members": [{"member": "R = butyl", "note": "Not every molecule has a bond to the face, going by distances. Protons moved as it relaxed. In each cell the molecules have given none to the face, where by the equation they give 3. The values are of the relaxed structure. One of the face's Cu has moved by 1.5 Å under the layer, and the values include that change of the face.", "rev-vdW-DF2": -1.63, "r²SCAN+rVV10": -1.66, "optB88-vdW": -1.64, "BEEF-vdW": -1.58}, {"member": "R = phenyl", "note": "Not every molecule has a bond to the face, going by distances. Protons moved as it relaxed. In each cell the molecules have given 2 to the face, where by the equation they give 3. The values are of the relaxed structure. One of the face's Cu has moved by 1.4 Å under the layer, and the values include that change of the face.", "rev-vdW-DF2": -0.27, "r²SCAN+rVV10": -0.25, "optB88-vdW": -0.27, "BEEF-vdW": -0.11}, {"member": "R = octyl", "note": "Not every molecule has a bond to the face, going by distances. Protons moved as it relaxed. In each cell the molecules have given none to the face, where by the equation they give 3. The values are of the relaxed structure. One of the face's Cu has moved by 1.8 Å under the layer, and the values include that change of the face.", "rev-vdW-DF2": -1.63, "r²SCAN+rVV10": -1.66, "optB88-vdW": -1.64, "BEEF-vdW": -1.58}, {"member": "R = dodecyl", "note": "Not every molecule has a bond to the face, going by distances. Protons moved as it relaxed. In each cell the molecules have given none to the face, where by the equation they give 3. The values are of the relaxed structure. One of the face's Cu has moved by 1.1 Å under the layer, and the values include that change of the face.", "rev-vdW-DF2": -1.61, "r²SCAN+rVV10": -1.64, "optB88-vdW": -1.62, "BEEF-vdW": -1.55}, {"member": "R = octadecyl", "note": "Not every molecule has a bond to the face, going by distances. Protons moved as it relaxed. In each cell the molecules have given none to the face, where by the equation they give 3. The values are of the relaxed structure. One of the face's Cu has moved by 1.7 Å under the layer, and the values include that change of the face.", "rev-vdW-DF2": -1.94, "r²SCAN+rVV10": -1.97, "optB88-vdW": -1.96, "BEEF-vdW": -1.89}], "agreement": {"margin": 0.3, "all methods": {"on_each_member's_sign": {"agree": 4, "disagree": 0, "too_close_to_tell": 1}, "on_each_pair's_order": {"agree": 7, "disagree": 0, "too_close_to_tell": 3}}, "r²SCAN+rVV10 against rev-vdW-DF2": {"on_each_member's_sign": {"agree": 4, "disagree": 0, "too_close_to_tell": 1}, "on_each_pair's_order": {"agree": 7, "disagree": 0, "too_close_to_tell": 3}, "mean_difference": -0.02, "mean_absolute_difference_as_percent_of_the_mean_size": 2.0, "mean_absolute_difference_in_changes_between_members_as_percent_of_their_mean_size": 3.0}, "optB88-vdW against rev-vdW-DF2": {"on_each_member's_sign": {"agree": 4, "disagree": 0, "too_close_to_tell": 1}, "on_each_pair's_order": {"agree": 7, "disagree": 0, "too_close_to_tell": 3}, "mean_difference": -0.01, "mean_absolute_difference_as_percent_of_the_mean_size": 0.7, "mean_absolute_difference_in_changes_between_members_as_percent_of_their_mean_size": 1.2}, "BEEF-vdW against rev-vdW-DF2": {"on_each_member's_sign": {"agree": 4, "disagree": 0, "too_close_to_tell": 1}, "on_each_pair's_order": {"agree": 7, "disagree": 0, "too_close_to_tell": 3}, "mean_difference": 0.074, "mean_absolute_difference_as_percent_of_the_mean_size": 5.2, "mean_absolute_difference_in_changes_between_members_as_percent_of_their_mean_size": 6.8}}}]}